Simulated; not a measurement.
{"material": "P4/nmm PbBrF(001) on P4₂/nmc HfO₂(001)", "family": "junctions of semiconductors and insulators", "design": {"substrate": "HfO2 P4_2/nmc", "film": "PbBrF", "fit": 1}, "method": "One abrupt interface between two stoichiometric slabs in vacuum, at 0 K, with the film strained to the substrate. Indices are on the axes of each space group's standard setting. Each crystal was relaxed beforehand in r²SCAN+rVV10 in VASP. The learned potential PET-MAD ranked its faces and endings, and with D3 chose the arrangement, and but for magnetic metals and some other magnets set the film's thinning and inner displacements and each slab's far face, which DFT holds as they are. r²SCAN+rVV10 in our DFT code (PAW, 480 eV, dipole correction) relaxed up to 6 Å on each side of the interface, and the same atoms of each slab alone, for up to three pairs of endings. The values are those of the pair with the highest work of separation less the cost of its two cuts, which is the potential's less what the bare slabs gain in DFT. Band edges are those of the unstrained bulk crystals in HSE06, plus any spin–orbit shift, lined up by the atoms' potentials in each slab's middle, and followed to the interface along any field there. The spin–orbit shifts of PbBrF are HSE06's own, on that build. They're how far the whole zone's edges move, against the mean potential, when the coupling is turned on. The spin–orbit shifts of HfO₂ are from r²SCAN in VASP.", "check_against_measurements": {"summary": "The valence offsets were compared with published measurements on 103 pairs, whatever face was measured, and the conduction offsets on 40, many of them derived from measured gaps. They were 0.91 and 0.93 eV off (root mean square). Half of the valence offsets were within 0.38 eV, but 19 missed by over 1 eV, and the worst by 3.9 eV. Sorted afterwards, those with a face that is said to be made neutral by a partly filled plane, or with a warning of a field, did no better than predicting no change, and those with a gap of over 6 eV were about 1.2 eV off. The work and the dipole are unchecked. About a fifth of the library was added after this comparison: most of its magnets, ordered alloys and semimetals, every crystal of over 24 atoms, and those with Pr, Nd or a noble gas.", "properties": {"valence offset": {"bar": "missed, with a mean error in a change of 0.92 eV, against a bar of 0.35 and 1.76 for predicting no change", "least_change_taken_as_resolved": "0.95 eV"}, "conduction offset": {"bar": "missed, with a mean error in a change of 0.70 eV, against a bar of 0.35 and 1.42 for predicting no change", "least_change_taken_as_resolved": "0.95 eV"}}}, "warnings": ["Nothing tests how far the two crystals would react in time, or whether this interface could be grown. Other faces, endings or oxygen contents can give very different values."], "caution": "Some of these results are doubtful; see the notes after them.", "substrate": {"formula": "HfO2", "space_group": "P4_2/nmc", "lattice_lengths_A": [3.564, 3.564, 5.152], "face": "(001)", "cells_in_the_ending": 1, "outer_planes_before_relaxing": "O, Hf at 1.0 Å, O at 2.1 Å, O at 2.6 Å", "on_the_relaxed_bare_face": "each element's outermost atom lies at a depth of 0.0 Å for O and 0.9 Å for Hf", "hse06_gap_eV": 6.3, "r2scan_rvv10_gap_without_spin_orbit_coupling_eV": 5.16, "spin_orbit_coupling_included": true, "bare_ionisation_energy_eV": 9.08, "bare_electron_affinity_eV": 2.77}, "film": {"formula": "PbBrF", "space_group": "P4/nmm", "lattice_lengths_A": [4.174, 4.174, 7.55], "face": "(001)", "cells_in_the_ending": 1, "outer_planes_before_relaxing": "Br, Pb at 1.2 Å, F₂ at 2.6 Å", "on_the_relaxed_bare_face": "each element's outermost atom lies at a depth of 0.0 Å for Br, 1.4 Å for Pb and 2.9 Å for F", "note": "The lattice lengths are the unstrained crystal's, and the bare levels the strained film's.", "hse06_gap_eV": 3.18, "r2scan_rvv10_gap_without_spin_orbit_coupling_eV": 2.93, "spin_orbit_coupling_included": true, "bare_ionisation_energy_eV": 7.59, "bare_electron_affinity_eV": 4.41}, "fit": "4 cells of PbBrF(001) on 5 of HfO₂(001), with [010] along [120], in 63.5 Å² and 177 atoms; the film is strained by −4.5% and −4.5% in the plane and +7.7% along its normal", "values": {"valence_offset_eV": 1.31, "conduction_offset_eV": -1.82, "work_of_separation_J_per_m2": 0.22, "shortest_distance_across_A": 3.05, "interface_dipole_eV": -0.18, "alignment": "straddling (type I), with the lower conduction edge in PbBrF and the higher valence edge in PbBrF"}, "standard_errors": {}, "definitions": {"valence_offset_eV": "The film's valence edge less the substrate's.", "conduction_offset_eV": "The film's conduction edge less the substrate's.", "work_of_separation_J_per_m2": "The energy to part the interface into two relaxed slabs, with the film still strained.", "shortest_distance_across_A": "The shortest distance between an atom of the substrate and one of the film.", "interface_dipole_eV": "How far joining raises the film's levels against the substrate's, from where a common vacuum level puts them."}, "search": ["the learned potential PET-MAD, with D3's dispersion, relaxed 32 placings, and has a work of separation of 0.21 J/m² for this one", "HfO₂ ends, before relaxing and in one cell of its face, in O, Hf at 1.0 Å, O at 2.1 Å, O at 2.6 Å", "PbBrF ends, before relaxing and in one cell of its face, in Br, Pb at 1.2 Å, F₂ at 2.6 Å"], "other_endings": [], "bonding": "shortest distance across 3.05 Å (Br–O, the film's atom first); contacts within 1.17 times their covalent radii and 0.7 Å of both atoms' shortest: none", "structure": {"cell_A": [[3.564, 7.128, 0.0], [-7.128, 3.564, 0.0], [0.0, 0.0, 56.0]], "symbols": "O Hf O O Hf O O Hf O O Hf O O Hf O O Hf O O Hf O O Hf O O Hf O O Hf O O Hf O O Hf O O Hf O O Hf O O Hf O O Hf O O Hf O O Hf O O Hf O O Hf O O Hf O O Hf O O Hf O O Hf O O Hf O O Hf O O Hf O O Hf O O Hf O O Hf O O Hf O O Hf O O Hf O O Hf O O Hf O Br Pb F F Pb Br Br Pb F F Pb Br Br Pb F F Pb Br Br Pb F F Pb Br Br Pb F F Pb Br Br Pb F F Pb Br Br Pb F F Pb Br Br Pb F F Pb Br Br Pb F F Pb Br Br Pb F F Pb Br Br Pb F F Pb Br Br Pb F F Pb Br", "substrate_atoms": 105, "positions_from_the_learned_potential_A": [[-1.81, 3.57, 6.76], [-1.8, 5.35, 7.71], [-3.59, 5.36, 8.64], [-1.8, 3.57, 9.37], [-3.59, 3.56, 10.35], [-3.57, 5.35, 11.34], [-1.78, 3.56, 11.94], [-1.78, 5.35, 12.96], [-3.56, 5.35, 13.99], [-1.78, 3.56, 14.49], [-3.56, 3.56, 15.53], [-3.56, 5.35, 16.57], [-1.78, 3.56, 17.07], [-1.78, 5.35, 18.11], [-3.56, 5.36, 19.13], [-1.78, 3.58, 19.72], [-3.57, 3.59, 20.71], [-3.56, 5.36, 21.7], [-1.73, 3.6, 22.44], [-1.64, 5.35, 23.4], [-3.44, 5.4, 24.32], [-1.81, 7.14, 6.76], [-1.8, 8.92, 7.71], [-3.59, 8.92, 8.64], [-1.8, 7.14, 9.37], [-3.59, 7.13, 10.35], [-3.57, 8.91, 11.34], [-1.78, 7.13, 11.94], [-1.78, 8.91, 12.96], [-3.56, 8.91, 13.99], [-1.78, 7.13, 14.49], [-3.56, 7.13, 15.53], [-3.56, 8.91, 16.57], [-1.78, 7.13, 17.07], [-1.78, 8.91, 18.11], [-3.56, 8.92, 19.12], [-1.78, 7.14, 19.73], [-3.57, 7.13, 20.71], [-3.54, 8.92, 21.68], [-1.69, 7.11, 22.43], [-1.65, 8.92, 23.32], [-3.43, 8.91, 24.25], [-5.37, 3.57, 6.76], [-5.37, 5.35, 7.71], [-0.02, 1.79, 8.64], [-5.37, 3.57, 9.37], [3.54, 7.13, 10.35], [-0.0, 1.78, 11.34], [-5.34, 3.56, 11.94], [-5.35, 5.35, 12.96], [0.0, 1.78, 13.99], [-5.35, 3.56, 14.49], [0.0, 0.0, 15.53], [0.0, 1.78, 16.57], [-5.35, 3.56, 17.07], [-5.35, 5.35, 18.11], [0.0, 1.79, 19.12], [-5.34, 3.58, 19.72], [-0.0, 0.02, 20.71], [-0.01, 1.8, 21.69], [-5.29, 3.59, 22.43], [-5.22, 5.36, 23.38], [0.08, 1.77, 24.29], [1.76, 3.57, 6.76], [1.76, 5.35, 7.71], [-0.02, 5.36, 8.64], [1.76, 3.57, 9.37], [-0.02, 3.56, 10.35], [-0.0, 5.35, 11.34], [-5.34, 7.13, 11.94], [1.78, 5.35, 12.96], [-0.0, 5.35, 13.99], [1.78, 3.56, 14.49], [0.0, 3.56, 15.53], [-0.0, 5.35, 16.57], [1.78, 3.56, 17.07], [1.78, 5.35, 18.11], [-0.0, 5.36, 19.13], [1.78, 3.57, 19.72], [-0.0, 3.58, 20.72], [0.06, 5.35, 21.71], [-5.29, 7.12, 22.43], [1.91, 5.35, 23.34], [0.15, 5.33, 24.34], [1.76, 7.14, 6.76], [-1.8, 1.79, 7.71], [-0.02, 8.92, 8.64], [1.76, 7.14, 9.37], [-0.02, 7.13, 10.35], [-0.0, 8.91, 11.34], [1.78, 7.13, 11.94], [-1.78, 1.78, 12.96], [-3.56, 1.78, 13.99], [1.78, 7.13, 14.49], [0.0, 7.13, 15.53], [-3.56, 1.78, 16.57], [1.78, 7.13, 17.07], [-1.78, 1.78, 18.11], [-3.56, 1.79, 19.12], [1.78, 7.14, 19.72], [-0.0, 7.13, 20.72], [-3.55, 1.8, 21.69], [1.84, 7.14, 22.43], [-1.67, 1.8, 23.35], [-3.47, 1.82, 24.3], [0.58, 4.6, 49.24], [-0.32, 7.27, 47.83], [-1.21, 5.49, 46.29], [1.47, 6.37, 46.28], [0.57, 4.6, 44.74], [-0.32, 7.27, 43.39], [0.57, 4.6, 40.98], [-0.32, 7.27, 39.65], [-1.21, 5.49, 38.12], [1.46, 6.38, 38.12], [0.57, 4.6, 36.59], [-0.32, 7.27, 35.26], [0.57, 4.6, 32.85], [-0.33, 7.28, 31.5], [-1.22, 5.48, 29.96], [1.45, 6.4, 29.96], [0.53, 4.62, 28.38], [-0.35, 7.28, 27.04], [-1.21, 1.04, 49.24], [-2.1, 3.71, 47.83], [-2.99, 1.93, 46.29], [-0.31, 2.81, 46.28], [-1.22, 1.03, 44.74], [-2.1, 3.7, 43.39], [-1.21, 1.03, 40.98], [-2.1, 3.71, 39.65], [-2.99, 1.92, 38.12], [-0.32, 2.81, 38.12], [-1.21, 1.03, 36.59], [-2.1, 3.7, 35.26], [-1.21, 1.03, 32.85], [-2.1, 3.71, 31.52], [-2.99, 1.94, 29.94], [-0.33, 2.82, 29.95], [-1.21, 1.06, 28.39], [-2.06, 3.69, 26.9], [-2.99, 6.38, 49.24], [-3.88, 9.05, 47.83], [-4.77, 7.27, 46.29], [-2.1, 8.16, 46.28], [-3.0, 6.38, 44.74], [-3.89, 9.05, 43.39], [-3.0, 6.38, 40.98], [-3.88, 9.05, 39.65], [-4.77, 7.27, 38.12], [-2.1, 8.16, 38.12], [-3.0, 6.38, 36.59], [-3.89, 9.05, 35.26], [-3.0, 6.38, 32.85], [-3.89, 9.06, 31.46], [-4.77, 7.26, 29.97], [-2.09, 8.17, 29.95], [-3.0, 6.36, 28.4], [-3.92, 9.07, 27.19], [-4.77, 2.82, 49.24], [-5.67, 5.49, 47.83], [-6.56, 3.71, 46.29], [-3.88, 4.59, 46.28], [-4.78, 2.81, 44.74], [-5.67, 5.48, 43.39], [-4.78, 2.82, 40.98], [-5.67, 5.49, 39.65], [-6.56, 3.71, 38.12], [-3.88, 4.6, 38.12], [-4.78, 2.81, 36.59], [-5.67, 5.48, 35.26], [-4.78, 2.82, 32.85], [-5.67, 5.49, 31.48], [-6.55, 3.72, 29.95], [-3.87, 4.59, 29.95], [-4.75, 2.81, 28.4], [-5.62, 5.49, 27.07]], "relaxed_positions_A": [[-1.81, 3.57, 6.76], [-1.8, 5.35, 7.71], [-3.59, 5.36, 8.64], [-1.8, 3.57, 9.37], [-3.59, 3.56, 10.35], [-3.57, 5.35, 11.34], [-1.78, 3.56, 11.94], [-1.78, 5.35, 12.96], [-3.56, 5.35, 13.99], [-1.78, 3.56, 14.49], [-3.56, 3.56, 15.53], [-3.56, 5.35, 16.57], [-1.78, 3.56, 17.07], [-1.78, 5.35, 18.11], [-3.56, 5.35, 19.12], [-1.78, 3.57, 19.71], [-3.57, 3.58, 20.71], [-3.52, 5.35, 21.69], [-1.72, 3.58, 22.41], [-1.69, 5.35, 23.37], [-3.48, 5.39, 24.29], [-1.81, 7.14, 6.76], [-1.8, 8.92, 7.71], [-3.59, 8.92, 8.64], [-1.8, 7.14, 9.37], [-3.59, 7.13, 10.35], [-3.57, 8.91, 11.34], [-1.78, 7.13, 11.94], [-1.78, 8.91, 12.96], [-3.56, 8.91, 13.99], [-1.78, 7.13, 14.49], [-3.56, 7.13, 15.53], [-3.56, 8.91, 16.57], [-1.78, 7.13, 17.07], [-1.78, 8.91, 18.11], [-3.56, 8.91, 19.11], [-1.78, 7.13, 19.71], [-3.57, 7.12, 20.71], [-3.51, 8.91, 21.66], [-1.69, 7.12, 22.41], [-1.7, 8.92, 23.31], [-3.48, 8.91, 24.24], [-5.37, 3.57, 6.76], [-5.37, 5.35, 7.71], [-0.02, 1.79, 8.64], [-5.37, 3.57, 9.37], [3.54, 7.13, 10.35], [-0.0, 1.78, 11.34], [-5.34, 3.56, 11.94], [-5.35, 5.35, 12.96], [0.0, 1.78, 13.99], [-5.35, 3.56, 14.49], [0.0, 0.0, 15.53], [0.0, 1.78, 16.57], [-5.35, 3.56, 17.07], [-5.35, 5.35, 18.11], [0.0, 1.79, 19.12], [-5.34, 3.57, 19.71], [-0.0, 0.01, 20.71], [0.02, 1.79, 21.68], [-5.28, 3.59, 22.41], [-5.27, 5.35, 23.37], [0.04, 1.77, 24.27], [1.76, 3.57, 6.76], [1.76, 5.35, 7.71], [-0.02, 5.36, 8.64], [1.76, 3.57, 9.37], [-0.02, 3.56, 10.35], [-0.0, 5.35, 11.34], [-5.34, 7.13, 11.94], [1.78, 5.35, 12.96], [0.0, 5.35, 13.99], [1.78, 3.56, 14.49], [0.0, 3.56, 15.53], [0.0, 5.35, 16.57], [1.78, 3.56, 17.07], [1.78, 5.35, 18.11], [-0.0, 5.35, 19.12], [1.79, 3.57, 19.71], [-0.0, 3.57, 20.71], [0.07, 5.35, 21.69], [-5.28, 7.12, 22.41], [1.86, 5.35, 23.32], [0.1, 5.33, 24.3], [1.76, 7.14, 6.76], [-1.8, 1.79, 7.71], [-0.02, 8.92, 8.64], [1.76, 7.14, 9.37], [-0.02, 7.13, 10.35], [-0.0, 8.91, 11.34], [1.78, 7.13, 11.94], [-1.78, 1.78, 12.96], [-3.56, 1.78, 13.99], [1.78, 7.13, 14.49], [0.0, 7.13, 15.53], [-3.56, 1.78, 16.57], [1.78, 7.13, 17.07], [-1.78, 1.78, 18.11], [-3.56, 1.79, 19.12], [1.79, 7.13, 19.71], [0.0, 7.13, 20.71], [-3.53, 1.79, 21.68], [1.84, 7.14, 22.4], [-1.72, 1.79, 23.33], [-3.5, 1.81, 24.27], [0.59, 4.61, 49.29], [-0.31, 7.28, 47.88], [-1.2, 5.5, 46.34], [1.48, 6.38, 46.33], [0.58, 4.6, 44.79], [-0.31, 7.27, 43.44], [0.58, 4.61, 41.03], [-0.31, 7.28, 39.7], [-1.2, 5.5, 38.17], [1.47, 6.39, 38.17], [0.58, 4.6, 36.64], [-0.31, 7.27, 35.31], [0.58, 4.61, 32.9], [-0.31, 7.28, 31.56], [-1.21, 5.49, 30.03], [1.46, 6.4, 30.02], [0.55, 4.61, 28.49], [-0.33, 7.27, 27.12], [-1.2, 1.04, 49.29], [-2.09, 3.72, 47.88], [-2.98, 1.94, 46.34], [-0.3, 2.82, 46.33], [-1.21, 1.04, 44.79], [-2.09, 3.71, 43.44], [-1.2, 1.04, 41.03], [-2.09, 3.72, 39.7], [-2.98, 1.93, 38.17], [-0.31, 2.82, 38.17], [-1.2, 1.04, 36.64], [-2.09, 3.71, 35.31], [-1.2, 1.04, 32.9], [-2.09, 3.71, 31.58], [-2.98, 1.94, 30.02], [-0.32, 2.82, 30.03], [-1.2, 1.06, 28.51], [-2.06, 3.7, 27.01], [-2.98, 6.39, 49.29], [-3.87, 9.06, 47.88], [-4.76, 7.28, 46.34], [-2.09, 8.16, 46.33], [-2.99, 6.39, 44.79], [-3.88, 9.06, 43.44], [-2.98, 6.39, 41.03], [-3.87, 9.06, 39.7], [-4.76, 7.28, 38.17], [-2.09, 8.17, 38.17], [-2.99, 6.39, 36.64], [-3.88, 9.06, 35.31], [-2.98, 6.39, 32.9], [-3.88, 9.06, 31.53], [-4.77, 7.27, 30.03], [-2.08, 8.17, 30.02], [-2.99, 6.37, 28.5], [-3.9, 9.07, 27.25], [-4.76, 2.83, 49.29], [-5.65, 5.5, 47.88], [-6.55, 3.72, 46.34], [-3.87, 4.6, 46.33], [-4.77, 2.82, 44.79], [-5.66, 5.49, 43.44], [-4.77, 2.82, 41.03], [-5.66, 5.5, 39.7], [-6.55, 3.72, 38.17], [-3.87, 4.6, 38.17], [-4.77, 2.82, 36.64], [-5.66, 5.49, 35.31], [-4.77, 2.82, 32.9], [-5.66, 5.5, 31.55], [-6.54, 3.73, 30.02], [-3.86, 4.59, 30.02], [-4.74, 2.81, 28.51], [-5.62, 5.5, 27.12]], "largest_force_eV_per_A": 0.048}, "notes_on_the_results": {"warnings": ["In the slab of PbBrF, the elements' potentials have shifted from the bulk's by amounts that differ by 0.29 eV, and their mean places its edges.", "The comparison with measurements had no search of the whole zone, and took every spin–orbit shift from r²SCAN, so it doesn't test how the edges of PbBrF are found here."]}, "run_times": ["structure search with the learned potential PET-MAD and D3 (177 atoms): 352 s on 16 vCPUs (Intel Xeon).", "r²SCAN+rVV10 potentials and edges of a bulk crystal in our DFT code, 2 runs (6 atoms): 4 to 6 s each on 16 vCPUs (AMD EPYC).", "HSE06 band edges of a bulk crystal in our DFT code, 2 runs (6 atoms): 7 s each on 16 vCPUs (AMD EPYC).", "r²SCAN+rVV10 relaxation of a slab in our DFT code, 3 runs (72 to 177 atoms): 50 to 691 s each on 16 vCPUs (AMD EPYC, Intel Xeon).", "r²SCAN+rVV10 single point of a slab in our DFT code, 3 runs (72 to 177 atoms): 87 to 776 s each on 16 vCPUs (AMD EPYC, Intel Xeon).", "HSE06 band edges of HfO₂, at listed points and over the zone, in our DFT code (6 atoms): 7 s on 16 vCPUs (AMD EPYC).", "HSE06 band edges of PbBrF, at listed points and over the zone, in our DFT code (6 atoms): 11 s on 16 vCPUs (AMD EPYC).", "HSE06 band edges of PbBrF over the zone, without and with spin–orbit coupling, each started from r²SCAN, in our DFT code (6 atoms): 114 s on 16 vCPUs (Intel Xeon)."]}